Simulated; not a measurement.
{"series": "Selective deposition: Mo(CO)₆ [hexacarbonylmolybdenum] on a layer of aniline on each surface", "what_changes": "the surface", "about": "These values are gathered from the members' own records, and the series may have further members that aren't given here. A pair of members is compared in the methods that have both. The methods disagree on it if two put it in opposite orders, each by more than any stated margin, and it's otherwise too close to tell if one is within that margin. Signs are counted likewise. A percentage is null where the mean size is within the margin. Agreement between methods doesn't show that they're right.", "quantities": [{"quantity": "the whole precursor's adsorption energy on the full layer, in eV", "methods_and_checks": ["Plane-wave PAW DFT on slabs in the DFT code. Learned potentials proposed the structures, r²SCAN+rVV10 converged them, and any other method is a single point on those. Energies have no zero-point terms. Each member has the fastest of its searched reactions, by transition-state theory at 250 °C and 10 Pa, so the sort can change along the series. A product can fall back until its by-product leaves, or until a further step uses it up, which is assumed to take a second. An H atom that splits off an arriving molecule on a metal is assumed not to return. The layer is one packing in a small periodic cell, on an ideal slab, and a missing molecule repeats in every cell. A real layer has a range of gaps, and boundaries and dirt, and can spread aside to make room. A co-reactant can also change it, as by hydrolysing a silane's remaining ligands. So these numbers don't say whether a real film grows. No barrier in a layer has been checked against a measurement. Forty cases on layers were searched again, from another seed and with twice the effort. In r²SCAN+rVV10, 76 bound states moved by 0.06 eV on average (5% of the binding), and three were lower by 0.2 to 0.9 eV. 126 reactions' tops moved by 0.15 eV (13% of their mean distance from the gas's level): 12 were lower by 0.2 to 1.3 eV, and 14 higher by 0.2 to 1.0. So the fastest rate at 250 °C moved over a hundredfold on 17 of 75 faces. Both searches share their potentials and their rules for sites, and can miss the same path. These are calculated steps on ideal slabs, and no forecast of whether or where a film grows, even where the methods agree. A rule that we built on such steps called 22 of 50 published cases of selective deposition rightly (44%), where always saying “no selectivity” gets 25."], "members": [{"member": "bare Mo(110)", "r²SCAN+rVV10": -0.53, "rev-vdW-DF2": -0.42, "optB88-vdW": -0.6}]}, {"quantity": "the energy of the fastest reaction's top on the full layer, from the reactants, in eV", "methods_and_checks": ["Plane-wave PAW DFT on slabs in the DFT code. Learned potentials proposed the structures, r²SCAN+rVV10 converged them, and any other method is a single point on those. Energies have no zero-point terms. Each member has the fastest of its searched reactions, by transition-state theory at 250 °C and 10 Pa, so the sort can change along the series. A product can fall back until its by-product leaves, or until a further step uses it up, which is assumed to take a second. An H atom that splits off an arriving molecule on a metal is assumed not to return. The layer is one packing in a small periodic cell, on an ideal slab, and a missing molecule repeats in every cell. A real layer has a range of gaps, and boundaries and dirt, and can spread aside to make room. A co-reactant can also change it, as by hydrolysing a silane's remaining ligands. So these numbers don't say whether a real film grows. No barrier in a layer has been checked against a measurement. Forty cases on layers were searched again, from another seed and with twice the effort. In r²SCAN+rVV10, 76 bound states moved by 0.06 eV on average (5% of the binding), and three were lower by 0.2 to 0.9 eV. 126 reactions' tops moved by 0.15 eV (13% of their mean distance from the gas's level): 12 were lower by 0.2 to 1.3 eV, and 14 higher by 0.2 to 1.0. So the fastest rate at 250 °C moved over a hundredfold on 17 of 75 faces. Both searches share their potentials and their rules for sites, and can miss the same path. These are calculated steps on ideal slabs, and no forecast of whether or where a film grows, even where the methods agree. A rule that we built on such steps called 22 of 50 published cases of selective deposition rightly (44%), where always saying “no selectivity” gets 25."], "members": [{"member": "bare Mo(110)", "note": "Mo(CO)₆ → Mo(CO)₅* + CO*.", "r²SCAN+rVV10": 0.83, "rev-vdW-DF2": 1.05, "optB88-vdW": 0.94}]}, {"quantity": "the whole precursor's adsorption energy on the layer with one molecule missing, in eV", "methods_and_checks": ["Plane-wave PAW DFT on slabs in the DFT code. Learned potentials proposed the structures, r²SCAN+rVV10 converged them, and any other method is a single point on those. Energies have no zero-point terms. Each member has the fastest of its searched reactions, by transition-state theory at 250 °C and 10 Pa, so the sort can change along the series. A product can fall back until its by-product leaves, or until a further step uses it up, which is assumed to take a second. An H atom that splits off an arriving molecule on a metal is assumed not to return. The layer is one packing in a small periodic cell, on an ideal slab, and a missing molecule repeats in every cell. A real layer has a range of gaps, and boundaries and dirt, and can spread aside to make room. A co-reactant can also change it, as by hydrolysing a silane's remaining ligands. So these numbers don't say whether a real film grows. No barrier in a layer has been checked against a measurement. Forty cases on layers were searched again, from another seed and with twice the effort. In r²SCAN+rVV10, 76 bound states moved by 0.06 eV on average (5% of the binding), and three were lower by 0.2 to 0.9 eV. 126 reactions' tops moved by 0.15 eV (13% of their mean distance from the gas's level): 12 were lower by 0.2 to 1.3 eV, and 14 higher by 0.2 to 1.0. So the fastest rate at 250 °C moved over a hundredfold on 17 of 75 faces. Both searches share their potentials and their rules for sites, and can miss the same path. These are calculated steps on ideal slabs, and no forecast of whether or where a film grows, even where the methods agree. A rule that we built on such steps called 22 of 50 published cases of selective deposition rightly (44%), where always saying “no selectivity” gets 25."], "members": [{"member": "bare Mo(110)", "r²SCAN+rVV10": -0.65, "rev-vdW-DF2": -0.48, "optB88-vdW": -0.67}]}, {"quantity": "the energy of the fastest reaction's top on the layer with one molecule missing, from the reactants, in eV", "methods_and_checks": ["Plane-wave PAW DFT on slabs in the DFT code. Learned potentials proposed the structures, r²SCAN+rVV10 converged them, and any other method is a single point on those. Energies have no zero-point terms. Each member has the fastest of its searched reactions, by transition-state theory at 250 °C and 10 Pa, so the sort can change along the series. A product can fall back until its by-product leaves, or until a further step uses it up, which is assumed to take a second. An H atom that splits off an arriving molecule on a metal is assumed not to return. The layer is one packing in a small periodic cell, on an ideal slab, and a missing molecule repeats in every cell. A real layer has a range of gaps, and boundaries and dirt, and can spread aside to make room. A co-reactant can also change it, as by hydrolysing a silane's remaining ligands. So these numbers don't say whether a real film grows. No barrier in a layer has been checked against a measurement. Forty cases on layers were searched again, from another seed and with twice the effort. In r²SCAN+rVV10, 76 bound states moved by 0.06 eV on average (5% of the binding), and three were lower by 0.2 to 0.9 eV. 126 reactions' tops moved by 0.15 eV (13% of their mean distance from the gas's level): 12 were lower by 0.2 to 1.3 eV, and 14 higher by 0.2 to 1.0. So the fastest rate at 250 °C moved over a hundredfold on 17 of 75 faces. Both searches share their potentials and their rules for sites, and can miss the same path. These are calculated steps on ideal slabs, and no forecast of whether or where a film grows, even where the methods agree. A rule that we built on such steps called 22 of 50 published cases of selective deposition rightly (44%), where always saying “no selectivity” gets 25."], "members": [{"member": "bare Mo(110)", "note": "Mo(CO)₆ → its products* (Mo–C parted). It's taken to have no barrier, which DFT didn't test."}]}]}